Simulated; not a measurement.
{"series": "Diffusion of In in place of Ru, with one Ru vacancy, along grain boundaries of RuAl (CsCl type)", "what_changes": "the boundary", "about": "These values are gathered from the members' own records, and the series may have further members that aren't given here. A pair of members is compared in the methods that have both. The methods disagree on it if two put it in opposite orders, each by more than any stated margin, and it's otherwise too close to tell if one is within that margin. Signs are counted likewise. A percentage is null where the mean size is within the margin. Agreement between methods doesn't show that they're right.", "quantities": [{"quantity": "migration barrier in the easiest direction, in eV", "methods_and_checks": ["r²SCAN forms and saddles in the DFT code, from a learned potential's search, with the other methods as single points on those structures, scaled to their own lattices. They're at 0 K, with one defect in a small periodic cell. Each migration barrier counts from the lowest state in its own cell, so a boundary that binds the mover can have a higher one than the crystal and still carry more. A migration barrier leaves out the cost of forming the defect. Antisites weren't sought beside a guest, while one of the host's own defects stands for any small group that was found with that atom less or more. Too few measurements could be compared to pass or fail our migration barriers in conducting compounds. The mean error of r²SCAN was 1.56 eV for 3 loosely measured activation energies of guests in films of TiN (205% of their size, with all of ours too high). Such measurements disagree widely, and a film may have open gaps between its grains."], "members": [{"member": "Σ3 (112)[1-10] symmetric tilt boundary", "note": "For In in place of Ru, with one Ru vacancy, at the boundary: in this narrow cell it can travel through its periodic image, by a closed row of displaced atoms or by leaving a part of itself behind, which is no lone defect's route. Such forms, and the hops whose proposed paths do so, were set aside. ", "r²SCAN": 2.67, "PBEsol": 2.72, "RPBE": 2.48}, {"member": "Σ5 (310)[001] symmetric tilt boundary", "note": "For In in place of Ru, with one Ru vacancy, at the boundary: in this narrow cell it can travel through its periodic image, by a closed row of displaced atoms or by leaving a part of itself behind, which is no lone defect's route. Such forms, and the hops whose proposed paths do so, were set aside. ", "r²SCAN": 2.56, "PBEsol": 2.79, "RPBE": 2.5}, {"member": "Σ3 (111)[1-10] symmetric tilt boundary", "note": "For In in place of Ru, with one Ru vacancy, at the boundary: at its highest point in either direction the two sides have sheared by 0.4 Å, which one defect couldn't do to a wide boundary, so that barrier may depend on the cell's width. For In in place of Ru, with one Ru vacancy, at the boundary: its route along [1-10] passes a form with an atom on another element's site, and such routes weren't sought systematically.", "r²SCAN": 2.51, "PBEsol": 2.46, "RPBE": 2.33}], "agreement": {"margin": 0.05, "all methods": {"on_each_member's_sign": {"agree": 3, "disagree": 0}, "on_each_pair's_order": {"agree": 1, "disagree": 1, "too_close_to_tell": 1}}, "PBEsol against r²SCAN": {"on_each_member's_sign": {"agree": 3, "disagree": 0}, "on_each_pair's_order": {"agree": 1, "disagree": 1, "too_close_to_tell": 1}, "mean_difference": 0.0767, "mean_absolute_difference_as_percent_of_the_mean_size": 4.3, "mean_absolute_difference_in_changes_between_members_as_percent_of_their_mean_size": 175.0}, "RPBE against r²SCAN": {"on_each_member's_sign": {"agree": 3, "disagree": 0}, "on_each_pair's_order": {"agree": 1, "disagree": 0, "too_close_to_tell": 2}, "mean_difference": -0.143, "mean_absolute_difference_as_percent_of_the_mean_size": 5.6, "mean_absolute_difference_in_changes_between_members_as_percent_of_their_mean_size": 81.2}}}, {"quantity": "segregation energy of the lowest state, in eV (negative where it's bound)", "methods_and_checks": ["r²SCAN forms and saddles in the DFT code, from a learned potential's search, with the other methods as single points on those structures, scaled to their own lattices. They're at 0 K, with one defect in a small periodic cell. Each migration barrier counts from the lowest state in its own cell, so a boundary that binds the mover can have a higher one than the crystal and still carry more. A migration barrier leaves out the cost of forming the defect. Antisites weren't sought beside a guest, while one of the host's own defects stands for any small group that was found with that atom less or more. Too few measurements could be compared to pass or fail our migration barriers in conducting compounds. The mean error of r²SCAN was 1.56 eV for 3 loosely measured activation energies of guests in films of TiN (205% of their size, with all of ours too high). Such measurements disagree widely, and a film may have open gaps between its grains. "], "members": [{"member": "Σ3 (112)[1-10] symmetric tilt boundary", "note": "For In in place of Ru, with one Ru vacancy, at the boundary: in this narrow cell it can travel through its periodic image, by a closed row of displaced atoms or by leaving a part of itself behind, which is no lone defect's route. Such forms, and the hops whose proposed paths do so, were set aside. ", "r²SCAN": -1.01, "PBEsol": -1.03, "RPBE": -1.01}, {"member": "Σ5 (310)[001] symmetric tilt boundary", "note": "For In in place of Ru, with one Ru vacancy, at the boundary: in this narrow cell it can travel through its periodic image, by a closed row of displaced atoms or by leaving a part of itself behind, which is no lone defect's route. Such forms, and the hops whose proposed paths do so, were set aside. ", "r²SCAN": -1.81, "PBEsol": -1.94, "RPBE": -1.88}, {"member": "Σ3 (111)[1-10] symmetric tilt boundary", "note": "For In in place of Ru, with one Ru vacancy, at the boundary: at its highest point in either direction the two sides have sheared by 0.4 Å, which one defect couldn't do to a wide boundary, so that barrier may depend on the cell's width. For In in place of Ru, with one Ru vacancy, at the boundary: its route along [1-10] passes a form with an atom on another element's site, and such routes weren't sought systematically.", "r²SCAN": -1.25, "PBEsol": -1.43, "RPBE": -1.29}], "agreement": {"margin": 0.05, "all methods": {"on_each_member's_sign": {"agree": 3, "disagree": 0}, "on_each_pair's_order": {"agree": 3, "disagree": 0}}, "PBEsol against r²SCAN": {"on_each_member's_sign": {"agree": 3, "disagree": 0}, "on_each_pair's_order": {"agree": 3, "disagree": 0}, "mean_difference": -0.11, "mean_absolute_difference_as_percent_of_the_mean_size": 8.1, "mean_absolute_difference_in_changes_between_members_as_percent_of_their_mean_size": 20.0}, "RPBE against r²SCAN": {"on_each_member's_sign": {"agree": 3, "disagree": 0}, "on_each_pair's_order": {"agree": 3, "disagree": 0}, "mean_difference": -0.0367, "mean_absolute_difference_as_percent_of_the_mean_size": 2.7, "mean_absolute_difference_in_changes_between_members_as_percent_of_their_mean_size": 8.7}}}, {"quantity": "migration barrier in the easiest direction less the perfect crystal's, in eV", "methods_and_checks": ["r²SCAN forms and saddles in the DFT code, from a learned potential's search, with the other methods as single points on those structures, scaled to their own lattices. They're at 0 K, with one defect in a small periodic cell. Each migration barrier counts from the lowest state in its own cell, so a boundary that binds the mover can have a higher one than the crystal and still carry more. A migration barrier leaves out the cost of forming the defect. Antisites weren't sought beside a guest, while one of the host's own defects stands for any small group that was found with that atom less or more. Too few measurements could be compared to pass or fail our migration barriers in conducting compounds. The mean error of r²SCAN was 1.56 eV for 3 loosely measured activation energies of guests in films of TiN (205% of their size, with all of ours too high). Such measurements disagree widely, and a film may have open gaps between its grains."], "members": [{"member": "Σ3 (112)[1-10] symmetric tilt boundary", "note": "For In in place of Ru, with one Ru vacancy, at the boundary: in this narrow cell it can travel through its periodic image, by a closed row of displaced atoms or by leaving a part of itself behind, which is no lone defect's route. Such forms, and the hops whose proposed paths do so, were set aside. ", "r²SCAN": 0.32, "PBEsol": 0.25, "RPBE": 0.28}, {"member": "Σ5 (310)[001] symmetric tilt boundary", "note": "For In in place of Ru, with one Ru vacancy, at the boundary: in this narrow cell it can travel through its periodic image, by a closed row of displaced atoms or by leaving a part of itself behind, which is no lone defect's route. Such forms, and the hops whose proposed paths do so, were set aside. ", "r²SCAN": 0.22, "PBEsol": 0.32, "RPBE": 0.31}, {"member": "Σ3 (111)[1-10] symmetric tilt boundary", "note": "For In in place of Ru, with one Ru vacancy, at the boundary: at its highest point in either direction the two sides have sheared by 0.4 Å, which one defect couldn't do to a wide boundary, so that barrier may depend on the cell's width. For In in place of Ru, with one Ru vacancy, at the boundary: its route along [1-10] passes a form with an atom on another element's site, and such routes weren't sought systematically.", "r²SCAN": 0.17, "PBEsol": -0.01, "RPBE": 0.14}], "agreement": {"margin": 0.05, "all methods": {"on_each_member's_sign": {"agree": 2, "disagree": 0, "too_close_to_tell": 1}, "on_each_pair's_order": {"agree": 1, "disagree": 1, "too_close_to_tell": 1}}, "PBEsol against r²SCAN": {"on_each_member's_sign": {"agree": 2, "disagree": 0, "too_close_to_tell": 1}, "on_each_pair's_order": {"agree": 1, "disagree": 1, "too_close_to_tell": 1}, "mean_difference": -0.05, "mean_absolute_difference_as_percent_of_the_mean_size": 49.3, "mean_absolute_difference_in_changes_between_members_as_percent_of_their_mean_size": 186.7}, "RPBE against r²SCAN": {"on_each_member's_sign": {"agree": 3, "disagree": 0}, "on_each_pair's_order": {"agree": 1, "disagree": 0, "too_close_to_tell": 2}, "mean_difference": 0.00667, "mean_absolute_difference_as_percent_of_the_mean_size": 22.5, "mean_absolute_difference_in_changes_between_members_as_percent_of_their_mean_size": 86.7}}}, {"quantity": "activation energy of that mover's dilute flux in the easiest direction less the perfect crystal's, in eV (with the segregation energy counted)", "methods_and_checks": ["r²SCAN forms and saddles in the DFT code, from a learned potential's search, with the other methods as single points on those structures, scaled to their own lattices. They're at 0 K, with one defect in a small periodic cell. Each migration barrier counts from the lowest state in its own cell, so a boundary that binds the mover can have a higher one than the crystal and still carry more. A migration barrier leaves out the cost of forming the defect. Antisites weren't sought beside a guest, while one of the host's own defects stands for any small group that was found with that atom less or more. Too few measurements could be compared to pass or fail our migration barriers in conducting compounds. The mean error of r²SCAN was 1.56 eV for 3 loosely measured activation energies of guests in films of TiN (205% of their size, with all of ours too high). Such measurements disagree widely, and a film may have open gaps between its grains. "], "members": [{"member": "Σ3 (112)[1-10] symmetric tilt boundary", "note": "For In in place of Ru, with one Ru vacancy, at the boundary: in this narrow cell it can travel through its periodic image, by a closed row of displaced atoms or by leaving a part of itself behind, which is no lone defect's route. Such forms, and the hops whose proposed paths do so, were set aside. ", "r²SCAN": -0.69, "PBEsol": -0.79, "RPBE": -0.72}, {"member": "Σ5 (310)[001] symmetric tilt boundary", "note": "For In in place of Ru, with one Ru vacancy, at the boundary: in this narrow cell it can travel through its periodic image, by a closed row of displaced atoms or by leaving a part of itself behind, which is no lone defect's route. Such forms, and the hops whose proposed paths do so, were set aside. ", "r²SCAN": -1.6, "PBEsol": -1.62, "RPBE": -1.57}, {"member": "Σ3 (111)[1-10] symmetric tilt boundary", "note": "For In in place of Ru, with one Ru vacancy, at the boundary: at its highest point in either direction the two sides have sheared by 0.4 Å, which one defect couldn't do to a wide boundary, so that barrier may depend on the cell's width. For In in place of Ru, with one Ru vacancy, at the boundary: its route along [1-10] passes a form with an atom on another element's site, and such routes weren't sought systematically.", "r²SCAN": -1.08, "PBEsol": -1.44, "RPBE": -1.15}], "agreement": {"margin": 0.05, "all methods": {"on_each_member's_sign": {"agree": 3, "disagree": 0}, "on_each_pair's_order": {"agree": 3, "disagree": 0}}, "PBEsol against r²SCAN": {"on_each_member's_sign": {"agree": 3, "disagree": 0}, "on_each_pair's_order": {"agree": 3, "disagree": 0}, "mean_difference": -0.16, "mean_absolute_difference_as_percent_of_the_mean_size": 14.2, "mean_absolute_difference_in_changes_between_members_as_percent_of_their_mean_size": 37.4}, "RPBE against r²SCAN": {"on_each_member's_sign": {"agree": 3, "disagree": 0}, "on_each_pair's_order": {"agree": 3, "disagree": 0}, "mean_difference": -0.0233, "mean_absolute_difference_as_percent_of_the_mean_size": 3.9, "mean_absolute_difference_in_changes_between_members_as_percent_of_their_mean_size": 11.0}}}]}